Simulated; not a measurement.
{"material": "R-3c Al₂O₃(0001) on R3m MoS₂(0001)", "family": "junctions of semiconductors and insulators", "design": {"substrate": "MoS2 R3m", "film": "Al2O3", "fit": 1}, "method": "One abrupt interface between two stoichiometric slabs in vacuum, at 0 K, with the film strained to the substrate. Indices are on the axes of each space group's standard setting. Each crystal was relaxed beforehand in r²SCAN+rVV10 in VASP. The learned potential PET-MAD ranked its faces and endings, and with D3 chose the arrangement, and but for magnetic metals and some other magnets set the film's thinning and inner displacements and each slab's far face, which DFT holds as they are. r²SCAN+rVV10 in our DFT code (PAW, 480 eV, dipole correction) relaxed up to 6 Å on each side of the interface, and the same atoms of each slab alone, for up to three pairs of endings. The values are those of the pair with the highest work of separation less the cost of its two cuts, which is the potential's less what the bare slabs gain in DFT. Band edges are those of the unstrained bulk crystals in HSE06, plus any spin–orbit shift from r²SCAN in VASP, lined up by the atoms' potentials in each slab's middle, and followed to the interface along any field there.", "check_against_measurements": {"summary": "The valence offsets were compared with published measurements on 103 pairs, whatever face was measured, and the conduction offsets on 40, many of them derived from measured gaps. They were 0.91 and 0.93 eV off (root mean square). Half of the valence offsets were within 0.38 eV, but 19 missed by over 1 eV, and the worst by 3.9 eV. Sorted afterwards, those with a face that is said to be made neutral by a partly filled plane, or with a warning of a field, did no better than predicting no change, and those with a gap of over 6 eV were about 1.2 eV off. The work and the dipole are unchecked. About a fifth of the library was added after this comparison: most of its magnets, ordered alloys and semimetals, every crystal of over 24 atoms, and those with Pr, Nd or a noble gas.", "properties": {"valence offset": {"bar": "missed, with a mean error in a change of 0.92 eV, against a bar of 0.35 and 1.76 for predicting no change", "least_change_taken_as_resolved": "0.95 eV"}, "conduction offset": {"bar": "missed, with a mean error in a change of 0.70 eV, against a bar of 0.35 and 1.42 for predicting no change", "least_change_taken_as_resolved": "0.95 eV"}}}, "known_limit": "Our DFT code often warns that a k-mesh, which is shifted off Γ, lacks the crystal's symmetry. For 107 bulk crystals with that warning, the HSE06 gaps were within 0.1 eV of VASP's. Its effect on the slabs is untested.", "warnings": ["Nothing tests how far the two crystals would react in time, or whether this interface could be grown. Other faces, endings or oxygen contents can give very different values."], "substrate": {"formula": "MoS2", "space_group": "R3m", "lattice_lengths_A": [3.178, 3.178, 18.608], "face": "(0001)", "cells_in_the_ending": 1, "outer_planes_before_relaxing": "S, Mo at 1.6 Å", "on_the_relaxed_bare_face": "each element's outermost atom lies at a depth of 0.0 Å for S and 1.6 Å for Mo", "hse06_gap_eV": 1.41, "r2scan_rvv10_gap_without_spin_orbit_coupling_eV": 1.02, "spin_orbit_coupling_included": true, "bare_ionisation_energy_eV": 5.74, "bare_electron_affinity_eV": 4.33}, "film": {"formula": "Al2O3", "space_group": "R-3c", "lattice_lengths_A": [4.749, 4.749, 12.952], "face": "(0001)", "cells_in_the_ending": 1, "outer_planes_before_relaxing": "Al, O₃ at 0.8 Å, Al at 1.7 Å, Al at 2.2 Å", "on_the_relaxed_bare_face": "each element's outermost atom lies at a depth of 0.0 Å for Al and 0.1 Å for O", "note": "The lattice lengths are the unstrained crystal's, and the bare levels the strained film's.", "hse06_gap_eV": 8.2, "r2scan_rvv10_gap_without_spin_orbit_coupling_eV": 7.18, "spin_orbit_coupling_included": false, "bare_ionisation_energy_eV": 8.04, "bare_electron_affinity_eV": -0.15}, "fit": "3 cells of Al₂O₃(0001) on 7 of MoS₂(0001), with [1-100] along [41-50], in 61.2 Å² and 204 atoms; the film is strained by +2.2% and +2.2% in the plane and −0.9% along its normal", "values": {"valence_offset_eV": -1.64, "conduction_offset_eV": 5.14, "work_of_separation_J_per_m2": 0.43, "shortest_distance_across_A": 2.78, "interface_dipole_eV": 0.66, "alignment": "straddling (type I), with the lower conduction edge in MoS₂ and the higher valence edge in MoS₂"}, "standard_errors": {}, "definitions": {"valence_offset_eV": "The film's valence edge less the substrate's.", "conduction_offset_eV": "The film's conduction edge less the substrate's.", "work_of_separation_J_per_m2": "The energy to part the interface into two relaxed slabs, with the film still strained.", "shortest_distance_across_A": "The shortest distance between an atom of the substrate and one of the film.", "interface_dipole_eV": "How far joining raises the film's levels against the substrate's, from where a common vacuum level puts them."}, "search": ["the learned potential PET-MAD, with D3's dispersion, relaxed 32 placings, and has a work of separation of 0.64 J/m² for this one", "MoS₂ ends, before relaxing and in one cell of its face, in S, Mo at 1.6 Å", "Al₂O₃ ends, before relaxing and in one cell of its face, in Al, O₃ at 0.8 Å, Al at 1.7 Å, Al at 2.2 Å"], "other_endings": [], "bonding": "shortest distance across 2.78 Å (Al–S, the film's atom first); contacts within 1.17 times their covalent radii and 0.7 Å of both atoms' shortest: none", "structure": {"cell_A": [[-1.589, 8.256, 0.0], [-6.355, -5.504, 0.0], [0.0, 0.0, 53.76]], "symbols": "S Mo S S Mo S S Mo S S Mo S S Mo S S Mo S S Mo S S Mo S S Mo S S Mo S S Mo S S Mo S S Mo S S Mo S S Mo S S Mo S S Mo S S Mo S S Mo S S Mo S S Mo S S Mo S S Mo S S Mo S S Mo S S Mo S S Mo S S Mo S Al O O O Al Al O O O Al Al O O O Al Al O O O Al Al O O O Al Al O O O Al Al O O O Al Al O O O Al Al O O O Al Al O O O Al Al O O O Al Al O O O Al Al O O O Al Al O O O Al Al O O O Al Al O O O Al Al O O O Al Al O O O Al Al O O O Al Al O O O Al Al O O O Al Al O O O Al Al O O O Al Al O O O Al", "substrate_atoms": 84, "positions_from_the_learned_potential_A": [[-3.18, -1.83, 7.07], [-3.18, 0.01, 8.62], [-3.18, -1.82, 10.18], [-4.77, -2.75, 13.21], [-4.77, -0.92, 14.76], [-4.77, -2.75, 16.32], [-4.77, -0.92, 19.41], [-3.18, -1.83, 20.97], [-4.77, -0.92, 22.52], [-3.15, -1.83, 25.52], [-3.13, 0.01, 27.09], [-3.15, -1.82, 28.64], [-4.77, 0.93, 7.07], [-4.77, 2.76, 8.62], [-4.77, 0.93, 10.18], [-6.36, 0.0, 13.21], [-6.36, 1.83, 14.76], [-6.36, 0.0, 16.32], [-6.36, 1.83, 19.41], [-4.77, 0.92, 20.97], [-6.36, 1.83, 22.52], [-4.73, 0.93, 25.56], [-4.73, 2.76, 27.12], [-4.69, 0.93, 28.66], [-1.59, 0.93, 7.07], [-1.59, 2.76, 8.62], [-1.59, 0.93, 10.18], [-3.18, 0.0, 13.21], [-3.18, 1.83, 14.76], [-3.18, 0.0, 16.32], [-3.18, 1.83, 19.41], [-1.59, 0.92, 20.97], [-3.18, 1.83, 22.52], [-1.54, 0.91, 25.55], [-1.56, 2.75, 27.1], [-1.57, 0.93, 28.66], [-3.18, 3.68, 7.07], [-3.18, 5.51, 8.62], [-3.18, 3.68, 10.18], [-4.77, 2.75, 13.21], [-4.77, 4.59, 14.76], [-4.77, 2.75, 16.32], [-4.77, 4.59, 19.41], [-3.18, 3.67, 20.97], [-4.77, 4.59, 22.52], [-3.16, 3.66, 25.54], [-3.16, 5.49, 27.09], [-3.14, 3.68, 28.66], [-6.36, 3.68, 7.07], [-4.77, -2.74, 8.62], [-6.36, 3.68, 10.18], [-0.0, 0.0, 13.21], [-6.36, -3.67, 14.76], [-7.94, 2.75, 16.32], [-6.36, -3.67, 19.41], [-6.36, 3.67, 20.97], [-6.36, -3.67, 22.52], [-6.35, 3.65, 25.57], [-4.75, -2.73, 27.09], [-6.35, 3.71, 28.66], [-6.36, -1.83, 7.07], [-6.36, 0.01, 8.62], [-6.36, -1.82, 10.18], [-1.59, 2.75, 13.21], [-1.59, 4.59, 14.76], [-1.59, 2.75, 16.32], [-1.59, 4.59, 19.41], [-6.36, -1.83, 20.97], [-1.59, 4.59, 22.52], [-6.34, -1.81, 25.54], [-6.31, -0.0, 27.12], [-6.33, -1.84, 28.66], [-1.59, 6.43, 7.07], [-0.0, 0.01, 8.62], [-1.59, 6.43, 10.18], [-3.18, 5.5, 13.21], [-1.59, -0.92, 14.76], [-3.18, 5.5, 16.32], [-1.59, -0.92, 19.41], [-1.59, 6.42, 20.97], [-1.59, -0.92, 22.52], [-1.55, 6.43, 25.57], [-7.93, 2.76, 27.13], [-1.58, 6.38, 28.66], [-3.55, 1.0, 46.69], [-1.89, 1.36, 46.55], [-4.07, -0.62, 46.55], [-3.11, 6.84, 46.55], [-0.9, 0.08, 45.7], [-6.2, 1.91, 45.43], [-0.4, 1.5, 44.43], [-1.51, 7.19, 44.43], [-2.38, -0.2, 44.43], [-3.55, 0.99, 43.57], [-0.9, 0.08, 43.1], [-4.03, -0.4, 42.27], [-4.52, 2.12, 42.27], [-2.09, 1.28, 42.27], [-3.02, -1.76, 41.46], [-3.55, 1.0, 40.95], [-2.54, -0.35, 40.13], [-5.23, 0.79, 40.13], [-7.65, 1.63, 40.13], [-0.9, 0.08, 39.32], [-1.43, 2.83, 38.81], [-2.98, 6.93, 37.99], [-1.87, 1.2, 38.0], [-7.39, 3.11, 38.0], [-3.55, 1.0, 37.18], [-0.9, 0.08, 36.67], [-3.07, 2.4, 35.86], [-2.58, -0.12, 35.86], [-5.01, 0.71, 35.86], [-3.02, -1.76, 35.01], [-3.55, 0.99, 34.53], [-1.92, 1.41, 33.7], [-4.0, -0.63, 33.69], [-3.15, 6.79, 33.7], [-0.9, 0.09, 32.7], [-1.43, 2.83, 32.4], [-0.42, 1.56, 31.57], [-1.45, 7.22, 31.6], [-2.42, -0.26, 31.57], [-3.58, 0.98, 31.29], [-1.96, 5.58, 46.69], [-6.66, 0.44, 46.55], [-2.48, 3.96, 46.55], [-6.28, -2.33, 46.55], [-5.67, -0.84, 45.7], [-3.02, -1.76, 45.43], [-5.17, 0.58, 44.43], [-4.69, -1.98, 44.43], [-7.15, -1.12, 44.43], [-1.96, 5.58, 43.57], [-5.67, -0.84, 43.1], [-2.45, 4.18, 42.27], [-2.93, 6.7, 42.27], [-6.86, 0.36, 42.27], [-1.43, 2.83, 41.46], [-1.96, 5.58, 40.95], [-0.95, 4.23, 40.13], [-3.64, 5.38, 40.13], [-4.48, -2.04, 40.13], [-5.67, -0.84, 39.32], [-6.2, 1.91, 38.81], [-6.15, -2.24, 37.99], [-6.64, 0.28, 38.0], [-4.21, -0.56, 38.0], [-1.96, 5.58, 37.18], [-5.67, -0.84, 36.67], [-1.48, 6.98, 35.86], [-0.99, 4.46, 35.86], [-3.42, 5.3, 35.86], [-1.43, 2.83, 35.01], [-1.97, 5.58, 34.53], [-6.69, 0.49, 33.73], [-2.42, 3.95, 33.7], [-6.32, -2.39, 33.69], [-5.67, -0.85, 32.7], [-6.2, 1.91, 32.45], [-5.22, 0.62, 31.61], [-4.63, -2.01, 31.58], [-0.84, 4.35, 31.58], [-1.95, 5.62, 31.24], [-5.14, -3.59, 46.69], [-5.07, 5.03, 46.55], [-7.24, 3.05, 46.55], [-4.69, 2.25, 46.55], [-4.08, 3.75, 45.7], [-1.43, 2.83, 45.43], [-3.58, 5.17, 44.43], [-3.1, 2.6, 44.43], [-5.56, 3.47, 44.43], [-5.14, -3.59, 43.57], [-4.08, 3.75, 43.1], [-7.21, 3.26, 42.27], [-6.11, -2.47, 42.27], [-5.27, 4.95, 42.27], [-6.2, 1.91, 41.46], [-5.14, -3.59, 40.95], [-5.71, 3.31, 40.13], [-0.46, 1.71, 40.13], [-2.89, 2.55, 40.13], [-4.08, 3.75, 39.32], [-3.02, -1.76, 38.81], [-4.56, 2.35, 37.99], [-5.05, 4.87, 38.0], [-2.62, 4.03, 38.0], [-5.14, -3.59, 37.18], [-4.08, 3.75, 36.67], [-4.65, -2.19, 35.86], [-5.76, 3.55, 35.86], [-6.59, -3.87, 35.86], [-6.2, 1.91, 35.02], [-5.13, -3.59, 34.53], [-5.08, 5.08, 33.7], [-7.19, 3.05, 33.72], [-4.72, 2.19, 33.72], [-4.07, 3.74, 32.69], [-3.02, -1.76, 32.41], [-3.6, 5.23, 31.57], [-3.04, 2.58, 31.57], [-5.57, 3.4, 31.6], [-5.12, -3.62, 31.25]], "relaxed_positions_A": [[-3.18, -1.83, 7.07], [-3.18, 0.01, 8.62], [-3.18, -1.82, 10.18], [-4.77, -2.75, 13.21], [-4.77, -0.92, 14.76], [-4.77, -2.75, 16.32], [-4.77, -0.92, 19.41], [-3.18, -1.83, 20.97], [-4.77, -0.92, 22.52], [-3.19, -1.84, 25.55], [-3.17, -0.0, 27.11], [-3.18, -1.83, 28.66], [-4.77, 0.93, 7.07], [-4.77, 2.76, 8.62], [-4.77, 0.93, 10.18], [-6.36, 0.0, 13.21], [-6.36, 1.83, 14.76], [-6.36, 0.0, 16.32], [-6.36, 1.83, 19.41], [-4.77, 0.92, 20.97], [-6.36, 1.83, 22.52], [-4.78, 0.92, 25.58], [-4.77, 2.76, 27.14], [-4.74, 0.92, 28.68], [-1.59, 0.93, 7.07], [-1.59, 2.76, 8.62], [-1.59, 0.93, 10.18], [-3.18, 0.0, 13.21], [-3.18, 1.83, 14.76], [-3.18, 0.0, 16.32], [-3.18, 1.83, 19.41], [-1.59, 0.92, 20.97], [-3.18, 1.83, 22.52], [-1.58, 0.91, 25.57], [-1.6, 2.75, 27.12], [-1.61, 0.92, 28.68], [-3.18, 3.68, 7.07], [-3.18, 5.51, 8.62], [-3.18, 3.68, 10.18], [-4.77, 2.75, 13.21], [-4.77, 4.59, 14.76], [-4.77, 2.75, 16.32], [-4.77, 4.59, 19.41], [-3.18, 3.67, 20.97], [-4.77, 4.59, 22.52], [-3.19, 3.66, 25.56], [-3.2, 5.49, 27.11], [-3.18, 3.68, 28.68], [-6.36, 3.68, 7.07], [-4.77, -2.74, 8.62], [-6.36, 3.68, 10.18], [0.0, 0.0, 13.21], [-6.36, -3.67, 14.76], [-7.94, 2.75, 16.32], [-6.36, -3.67, 19.41], [-6.36, 3.67, 20.97], [-6.36, -3.67, 22.52], [-6.37, 3.66, 25.59], [-4.78, -2.74, 27.11], [-6.38, 3.7, 28.69], [-6.36, -1.83, 7.07], [-6.36, 0.01, 8.62], [-6.36, -1.82, 10.18], [-1.59, 2.75, 13.21], [-1.59, 4.59, 14.76], [-1.59, 2.75, 16.32], [-1.59, 4.59, 19.41], [-6.36, -1.83, 20.97], [-1.59, 4.59, 22.52], [-6.36, -1.82, 25.57], [-6.35, -0.01, 27.14], [-6.36, -1.85, 28.68], [-1.59, 6.43, 7.07], [-0.0, 0.01, 8.62], [-1.59, 6.43, 10.18], [-3.18, 5.5, 13.21], [-1.59, -0.92, 14.76], [-3.18, 5.5, 16.32], [-1.59, -0.92, 19.41], [-1.59, 6.42, 20.97], [-1.59, -0.92, 22.52], [-1.59, 6.42, 25.59], [-7.96, 2.75, 27.15], [-1.62, 6.38, 28.69], [-3.54, 1.0, 46.71], [-1.88, 1.36, 46.56], [-4.06, -0.62, 46.56], [-3.1, 6.84, 46.56], [-0.9, 0.08, 45.72], [-6.19, 1.91, 45.44], [-0.4, 1.5, 44.45], [-1.51, 7.19, 44.45], [-2.38, -0.2, 44.45], [-3.54, 0.99, 43.58], [-0.9, 0.08, 43.11], [-4.03, -0.41, 42.29], [-4.52, 2.11, 42.29], [-2.09, 1.28, 42.29], [-3.01, -1.76, 41.47], [-3.54, 0.99, 40.96], [-2.53, -0.36, 40.15], [-5.22, 0.79, 40.15], [-7.65, 1.63, 40.15], [-0.9, 0.08, 39.33], [-1.43, 2.83, 38.83], [-2.97, 6.93, 38.01], [-1.87, 1.2, 38.01], [-7.38, 3.11, 38.01], [-3.54, 1.0, 37.19], [-0.9, 0.08, 36.69], [-3.06, 2.4, 35.87], [-2.57, -0.12, 35.87], [-5.0, 0.71, 35.87], [-3.01, -1.76, 35.04], [-3.54, 0.99, 34.58], [-1.92, 1.41, 33.71], [-4.0, -0.62, 33.71], [-3.13, 6.78, 33.72], [-0.9, 0.08, 32.73], [-1.42, 2.84, 32.44], [-0.43, 1.56, 31.59], [-1.43, 7.22, 31.62], [-2.41, -0.27, 31.58], [-3.56, 0.99, 31.47], [-1.96, 5.58, 46.71], [-6.65, 0.44, 46.56], [-2.47, 3.96, 46.56], [-6.28, -2.33, 46.56], [-5.66, -0.84, 45.72], [-3.01, -1.76, 45.44], [-5.16, 0.58, 44.45], [-4.68, -1.98, 44.45], [-7.14, -1.12, 44.45], [-1.95, 5.58, 43.58], [-5.66, -0.84, 43.11], [-2.44, 4.18, 42.29], [-2.93, 6.7, 42.29], [-6.85, 0.36, 42.29], [-1.43, 2.83, 41.47], [-1.96, 5.58, 40.96], [-0.94, 4.23, 40.15], [-3.63, 5.38, 40.15], [-4.47, -2.04, 40.15], [-5.66, -0.84, 39.33], [-6.19, 1.91, 38.83], [-6.15, -2.24, 38.01], [-6.63, 0.28, 38.01], [-4.21, -0.56, 38.01], [-1.95, 5.58, 37.19], [-5.66, -0.84, 36.69], [-1.47, 6.98, 35.87], [-0.98, 4.46, 35.87], [-3.41, 5.3, 35.87], [-1.43, 2.83, 35.05], [-1.96, 5.58, 34.57], [-6.69, 0.49, 33.73], [-2.41, 3.96, 33.72], [-6.31, -2.39, 33.71], [-5.67, -0.85, 32.73], [-6.19, 1.91, 32.48], [-5.22, 0.62, 31.63], [-4.62, -1.99, 31.58], [-0.83, 4.34, 31.59], [-1.95, 5.62, 31.34], [-5.13, -3.59, 46.71], [-5.06, 5.03, 46.56], [-7.24, 3.05, 46.56], [-4.69, 2.25, 46.56], [-4.07, 3.75, 45.72], [-1.43, 2.83, 45.44], [-3.57, 5.17, 44.45], [-3.09, 2.6, 44.45], [-5.55, 3.47, 44.45], [-5.13, -3.59, 43.58], [-4.07, 3.75, 43.11], [-7.21, 3.26, 42.29], [-6.1, -2.47, 42.29], [-5.27, 4.95, 42.29], [-6.19, 1.91, 41.47], [-5.13, -3.59, 40.96], [-5.71, 3.31, 40.15], [-0.46, 1.71, 40.15], [-2.88, 2.55, 40.15], [-4.07, 3.75, 39.33], [-3.01, -1.76, 38.83], [-4.56, 2.35, 38.01], [-5.04, 4.87, 38.01], [-2.62, 4.03, 38.01], [-5.13, -3.59, 37.19], [-4.07, 3.75, 36.69], [-4.65, -2.19, 35.87], [-5.75, 3.54, 35.87], [-6.59, -3.87, 35.87], [-6.19, 1.91, 35.06], [-5.13, -3.59, 34.57], [-5.09, 5.08, 33.71], [-7.17, 3.05, 33.73], [-4.71, 2.19, 33.72], [-4.06, 3.75, 32.73], [-3.01, -1.77, 32.44], [-3.6, 5.23, 31.58], [-3.02, 2.6, 31.59], [-5.56, 3.4, 31.63], [-5.12, -3.62, 31.38]], "largest_force_eV_per_A": 0.047}, "run_times": ["structure search with the learned potential PET-MAD and D3 (204 atoms): 439 s on 16 vCPUs (AMD EPYC).", "r²SCAN+rVV10 potentials and edges of a bulk crystal in our DFT code, 2 runs (3 to 10 atoms): 8 to 9 s each on 16 vCPUs (AMD EPYC).", "HSE06 band edges of a bulk crystal in our DFT code, 2 runs (3 to 10 atoms): 17 to 20 s each on 16 vCPUs (AMD EPYC, Intel Xeon).", "r²SCAN+rVV10 relaxation of a slab in our DFT code, 3 runs (84 to 204 atoms): 19 to 941 s each on 16 vCPUs (AMD EPYC, Intel Xeon).", "r²SCAN+rVV10 single point of a slab in our DFT code, 3 runs (84 to 204 atoms): 43 to 339 s each on 16 vCPUs (AMD EPYC)."]}